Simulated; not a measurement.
{"title": "Native point defects in Ti5Si3", "crystal": {"formula": "Ti5Si3", "structure": "Mn5Si3 type", "space group": "P6_3/mcm (193)", "r²SCAN conventional cell's edges in Å, and its angles": [7.444, 7.444, 5.112, 90.0, 90.0, 120.0]}, "method": "Plane-wave PAW DFT in our DFT code, in a periodic cell of 144 sites, at the perfect crystal's lattice at 0 K, with no spin–orbit coupling or zero-point energy. The learned potential PET-MAD proposed the starting structures, and gives none of the values. Structures and vibrations are r²SCAN's, without spin, with 0.25 eV of Gaussian smearing and k-points about 0.24 Å⁻¹ apart. Energies are single points on an interpolated mesh that is three times as fine, extrapolated from 0.15 eV of smearing to none, each with a search for lower electronic and magnetic states at 0.41 Å⁻¹. PBEsol and RPBE take those structures, scaled to their own volumes of the crystal. The smooth cutoff's middle is 360 eV in r²SCAN and 360 eV in the others. Each energy is corrected to zero pressure, by r²SCAN's stress and bulk modulus. The vibrations of 3 higher forms were run separately, in 23 minutes on an H100, and aren't among its listed runs.", "lab_check": "This method missed its lab check. The main method differed from the measured values of 12 energies of vacancies' formation and migration by 12% on average; 5 elements' activation energies of self-diffusion by 3% on average; 5 elements' diffusion coefficients at high temperatures by a factor of 6.9 on average (all too low); 7 tracers' activation energies in compounds by 27% on average (5 too high); and 4 tracers' diffusion coefficients in compounds by a factor of 110 on average (all too low). Those are in Al, Co, Cu, Mo, MoSi2, Ni2Si, Ni3Al, NiAl, TiAl and W, and we found no firm value for Ru, Rh or Ir. Only the compounds' tracers were outside our limits. Compounds were taken as exactly stoichiometric, though a slight excess of one element can move their energies by more than these misses.", "our_tests": "In r²SCAN, in five or six crystals of high symmetry, cells of over twice the size moved 24 single defects' formation energies by 2% on average (0.13 eV at most), and 10 vacancies' barriers by 2% (0.08 eV). One of those cells' 9 searches for an interstitial missed its lowest form, by 0.2 eV. Denser k-points moved such energies by under 1% on average, and prefactors by up to threefold. A second search, on another potential, repeated 20 of 20 defects' barriers, and VASP's single points differed on 13 by under 1% on average (0.04 eV at most). A search can still miss a lower form or route. ", "about": "Defects are dilute and in equilibrium, which a real film may be far from at 400 °C or less. All methods take their entropies from r²SCAN's classical harmonic vibrations, with any under 1.0 THz raised to that, and with an even thermal expansion to first order. Electrons' and spins' entropies are left out. A compound's formation energies are effective ones: the slope of the Arrhenius plot of a defect's number at 300 °C, at a fixed composition, which is about zero for the defect that holds an excess. An excess of either element is held in solution, though a real crystal may shed it as another phase. Lengths are in Å, volumes in Å³, charges in e and moments in μB. Directions have three indices. Bader charges are rough, and are left out where the program found their basins unstable.", "search": "Each unlike site's vacancy or antisite was shaken, and an extra atom was tried in the holes and as dumbbells. DFT relaxed the lowest few of each. A compound's vacancy may fall lower by taking in an atom of the other element, which isn't sought here.", "supercell": [[0.0, -12.8936, 0.0], [11.1662, -6.4468, 0.0], [0.0, 0.0, 15.3351]], "perfect crystal, in r²SCAN": {"Si": {}, "Ti": {}}, "sets of far-apart defects that keep the composition, eV": {"the vacancies of one formula unit": {"r²SCAN": 19.79, "PBEsol": 20.78, "RPBE": 18.51}, "one antisite of each kind": {"r²SCAN": 5.17, "PBEsol": 4.79, "RPBE": 4.74}, "Ti's vacancy and interstitial": {"r²SCAN": 5.62, "PBEsol": 5.48, "RPBE": 5.32}, "Si's vacancy and interstitial": {"r²SCAN": 3.75, "PBEsol": 3.61, "RPBE": 3.45}}, "defects": [{"defect": "Si vacancy", "stoichiometric": {"effective formation energy, eV": {"r²SCAN": 2.14, "PBEsol": 2.16, "RPBE": 1.98}, "log10 of its share of the sites at 400 °C": {"r²SCAN": -15.8, "PBEsol": -16.0, "RPBE": -14.6}}, "0.2 at.% more Si": {"effective formation energy, eV": {"r²SCAN": 3.75, "PBEsol": 3.61, "RPBE": 3.45}, "log10 of its share of the sites at 400 °C": {"r²SCAN": -25.1, "PBEsol": -24.0, "RPBE": -22.8}}, "0.2 at.% more Ti": {"effective formation energy, eV": {"r²SCAN": 1.14, "PBEsol": 1.26, "RPBE": 1.07}, "log10 of its share of the sites at 400 °C": {"r²SCAN": -10.1, "PBEsol": -11.0, "RPBE": -9.5}}, "r²SCAN relaxation volume": -4.1, "in r²SCAN": {"parts": [{"part": "Si vacancy", "neighbours": {"Ti": "2 at 2.53, 4 at 2.55, 1 at 2.71, 2 at 2.84", "Si": "2 at 3.05"}, "neighbours in the perfect cell": {"Ti": "2 at 2.56, 4 at 2.63, 1 at 2.66, 2 at 2.76", "Si": "2 at 3.02"}}]}, "structure": {"elements, in order": "Si53Ti90", "positions": [[9.7185, -8.9867, 1.3031], [5.9783, -10.3651, 1.28], [5.1707, -8.969, 3.8338], [8.9186, -10.3742, 3.8345], [10.3405, -12.8934, 1.2612], [0.8022, -6.4466, 8.9708], [9.7193, -8.9874, 6.3623], [5.9785, -10.3648, 6.3874], [5.182, -8.9733, 8.9417], [8.9024, -10.3704, 8.9469], [10.3402, -12.8936, 6.408], [0.8022, -6.4469, 14.0315], [9.7065, -8.971, 11.5011], [5.9858, -10.3667, 11.5014], [5.1817, -8.9736, 14.0599], [8.9021, -10.3703, 14.0561], [10.3618, -12.8936, 11.5017], [8.2554, -6.4467, 3.8337], [5.9781, -15.4226, 1.2801], [2.266, -3.9408, 1.2979], [1.4518, -2.5659, 3.834], [5.1704, -3.9247, 3.8341], [6.651, -6.4469, 1.2801], [8.2512, -6.4468, 8.9367], [5.9784, -15.4223, 6.3873], [2.2664, -3.9406, 6.3689], [1.4575, -2.5252, 8.9465], [5.182, -3.9201, 8.942], [6.6516, -6.447, 6.3871], [8.2509, -6.4469, 14.0658], [5.986, -15.4205, 11.5011], [2.2622, -3.9187, 11.5016], [1.4575, -2.5252, 14.0558], [5.1817, -3.9203, 14.0604], [6.6377, -6.4468, 11.5011], [4.5223, -12.8937, 3.8335], [2.2659, -8.9533, 1.2989], [9.7186, -16.8003, 1.3036], [8.9182, -15.413, 3.834], [1.4522, -10.3275, 3.8338], [2.9134, -12.8938, 1.2817], [4.5244, -12.8936, 8.9405], [2.2661, -8.9532, 6.3691], [9.719, -16.8001, 6.3635], [8.9024, -15.417, 8.9467], [1.4575, -10.3683, 8.9467], [2.9134, -12.8935, 6.3861], [4.5243, -12.8937, 14.0625], [2.2623, -8.9749, 11.5011], [9.7064, -16.8161, 11.5015], [8.9022, -15.417, 14.0561], [1.4574, -10.3686, 14.0561], [2.915, -12.8936, 11.5012], [7.4456, -8.6006, 2.559], [0.0048, -4.2976, 0.0061], [0.0165, -4.3762, 2.5591], [7.4504, -8.5996, 0.005], [9.257, -12.8936, 3.8342], [8.3582, -11.2815, 1.2728], [4.6568, -8.0498, 1.2753], [6.5166, -11.2813, 3.8337], [10.2393, -8.0644, 3.8332], [1.863, -6.4471, 1.1988], [7.4514, -8.5995, 7.6622], [0.0183, -4.3794, 5.1069], [0.005, -4.2974, 7.6612], [7.4458, -8.6004, 5.1082], [9.3085, -12.8936, 8.9453], [8.3586, -11.2813, 6.3948], [4.657, -8.0496, 6.3919], [6.5127, -11.2829, 8.9425], [10.2352, -8.062, 8.9352], [1.8639, -6.4468, 6.4697], [7.4453, -8.5948, 12.7813], [-0.0017, -4.2929, 10.2237], [-0.0021, -4.2929, 12.7795], [7.4451, -8.5948, 10.2211], [9.3085, -12.8936, 14.0581], [8.3742, -11.2822, 11.5013], [4.6519, -8.0594, 11.5009], [6.5125, -11.2829, 14.0602], [10.2351, -8.062, 14.0669], [1.8641, -6.4468, 11.5013], [3.714, -2.1546, 2.557], [7.4507, -4.2943, 0.0051], [7.4455, -4.2931, 2.5591], [3.715, -2.1526, 0.0035], [5.5967, -6.4469, 3.8335], [4.6564, -4.8445, 1.2755], [0.9387, -1.6261, 1.2824], [2.7851, -4.8788, 3.8339], [6.5164, -14.5061, 3.8339], [9.3231, -6.4468, 1.2849], [3.7153, -2.1523, 7.6639], [7.4457, -4.2932, 5.1083], [7.4509, -4.2943, 7.6623], [3.7143, -2.1539, 5.1104], [5.5829, -6.4468, 8.94], [4.6573, -4.844, 6.3922], [0.9392, -1.6262, 6.3858], [2.7902, -4.8327, 8.9405], [6.5127, -14.5044, 8.9426], [9.3241, -6.4469, 6.3823], [3.7217, -2.1478, 12.7797], [7.4454, -4.2989, 10.2211], [7.4451, -4.2989, 12.7814], [3.7214, -2.1479, 10.2228], [5.5826, -6.447, 14.0618], [4.6519, -4.8341, 11.5009], [0.9292, -1.6113, 11.5014], [2.7901, -4.8329, 14.0618], [6.5124, -14.5046, 14.0603], [9.3033, -6.4468, 11.5013], [0.0165, -8.5165, 2.5598], [3.715, -10.7411, 0.0036], [3.7145, -10.7396, 2.5572], [0.005, -8.596, 0.0063], [1.8406, -12.8935, 3.8342], [0.9387, -11.2676, 1.2824], [8.3581, -14.5057, 1.273], [10.2394, -17.7225, 3.8335], [2.7856, -8.0144, 3.8339], [5.5842, -12.8938, 1.2805], [0.0049, -8.5961, 7.6614], [3.7144, -10.7396, 5.1105], [3.7153, -10.7412, 7.6639], [0.0173, -8.5156, 5.1074], [1.8571, -12.8936, 8.945], [0.9389, -11.2675, 6.3857], [8.3584, -14.5059, 6.3951], [10.2352, -17.7252, 8.9358], [2.7902, -8.0607, 8.9405], [5.5842, -12.8935, 6.3872], [-0.0018, -8.6009, 12.7792], [3.7217, -10.7457, 10.2228], [3.7212, -10.746, 12.7797], [-0.0018, -8.6006, 10.2235], [1.8572, -12.8937, 14.0578], [0.9292, -11.2823, 11.5014], [8.3743, -14.505, 11.5013], [10.2351, -17.7255, 14.0671], [2.7901, -8.061, 14.062], [5.5807, -12.8936, 11.5013]]}}, {"defect": "Ti vacancy", "stoichiometric": {"effective formation energy, eV": {"r²SCAN": 2.67, "PBEsol": 2.86, "RPBE": 2.51}, "log10 of its share of the sites at 400 °C": {"r²SCAN": -19.0, "PBEsol": -20.4, "RPBE": -17.8}}, "0.2 at.% more Si": {"effective formation energy, eV": {"r²SCAN": 1.71, "PBEsol": 1.99, "RPBE": 1.63}, "log10 of its share of the sites at 400 °C": {"r²SCAN": -13.5, "PBEsol": -15.6, "RPBE": -12.9}}, "0.2 at.% more Ti": {"effective formation energy, eV": {"r²SCAN": 3.27, "PBEsol": 3.4, "RPBE": 3.06}, "log10 of its share of the sites at 400 °C": {"r²SCAN": -22.5, "PBEsol": -23.4, "RPBE": -20.9}}, "r²SCAN relaxation volume": -5.6, "in r²SCAN": {"parts": [{"part": "Ti vacancy", "site's multiplicity and symmetry": "4, 3.2", "neighbours": {"Ti": "2 at 2.42, 6 at 3.14", "Si": "6 at 2.59"}, "neighbours in the perfect cell": {"Ti": "2 at 2.56, 6 at 3.11", "Si": "6 at 2.63"}}]}, "structure": {"elements, in order": "Si54Ti89", "positions": [[0.8102, -6.4469, 3.8312], [9.689, -8.9797, 1.3237], [5.9892, -10.3479, 1.324], [5.1994, -8.9798, 3.7878], [8.8991, -10.3479, 3.7878], [10.3641, -12.8918, 1.2802], [0.8019, -6.4436, 8.9431], [9.6939, -8.9637, 6.3688], [6.0004, -10.36, 6.3688], [5.1865, -8.9694, 8.9433], [8.8966, -10.364, 8.9434], [10.3613, -12.8941, 6.3927], [0.8039, -6.4459, 14.0579], [9.7018, -8.9694, 11.5033], [5.9917, -10.364, 11.5035], [5.1944, -8.9639, 14.0778], [8.8878, -10.3601, 14.078], [10.3584, -12.893, 11.5019], [8.2341, -6.4595, 3.7883], [5.9881, -15.4153, 1.2806], [2.2663, -3.9249, 1.2804], [1.4584, -2.5295, 3.8316], [5.1836, -3.919, 3.8315], [6.6543, -6.4596, 1.3235], [8.2494, -6.4537, 8.9435], [5.9858, -15.4213, 6.389], [2.2622, -3.9199, 6.3889], [1.4566, -2.5241, 8.9448], [5.1798, -3.9233, 8.9448], [6.6381, -6.4632, 6.3684], [8.2503, -6.4634, 14.0782], [5.9869, -15.4241, 11.5037], [2.2592, -3.9195, 11.5037], [1.4591, -2.5261, 14.054], [5.1802, -3.9203, 14.054], [6.639, -6.4537, 11.5032], [4.5243, -12.8919, 3.8315], [2.2637, -8.9764, 1.2801], [9.7048, -16.8126, 1.2802], [8.9003, -15.4153, 3.8312], [1.4559, -10.3716, 3.8313], [2.912, -12.8938, 1.2805], [4.5299, -12.8929, 8.9449], [2.263, -8.9728, 6.3926], [9.7081, -16.8137, 6.3928], [8.9014, -15.4241, 8.943], [1.4629, -10.3662, 8.9431], [2.9182, -12.8926, 6.3889], [4.5271, -12.8942, 14.0541], [2.2655, -8.9709, 11.502], [9.7086, -16.8169, 11.5021], [8.9026, -15.4214, 14.0578], [1.46, -10.3668, 14.0579], [2.9202, -12.8904, 11.5037], [-0.002, -4.2923, 0.0002], [-0.0061, -4.2942, 2.5558], [7.444, -8.5959, 0.1341], [9.3069, -12.8846, 3.8322], [8.3704, -11.3021, 1.2692], [4.6374, -8.0447, 1.2689], [6.518, -11.3022, 3.8427], [10.2508, -8.0447, 3.8426], [1.8673, -6.4515, 1.2763], [7.4441, -8.5956, 7.6506], [-0.0059, -4.2989, 5.1114], [-0.0073, -4.2912, 7.6637], [7.4442, -8.5959, 4.9774], [9.3004, -12.8939, 8.9462], [8.3815, -11.2767, 6.3783], [4.6537, -8.0669, 6.3782], [6.5127, -11.2779, 8.9373], [10.2327, -8.0613, 8.9373], [1.8644, -6.4464, 6.3885], [7.4443, -8.5957, 12.796], [-0.0057, -4.2945, 10.2234], [-0.0094, -4.2949, 12.783], [7.4441, -8.5957, 10.2233], [9.2995, -12.89, 14.0585], [8.3756, -11.2779, 11.5095], [4.6556, -8.0613, 11.5094], [6.5068, -11.2768, 14.0685], [10.2347, -8.0671, 14.0685], [1.8577, -6.4454, 11.5014], [3.722, -2.149, 2.5548], [7.4403, -4.3022, 0.0002], [7.4443, -4.3051, 2.5559], [3.7221, -2.149, -0.0006], [5.5637, -6.4405, 3.8423], [4.6612, -4.8383, 1.2794], [0.9234, -1.6176, 1.2794], [2.7987, -4.838, 3.8353], [6.5128, -14.4976, 3.8354], [9.3247, -6.4405, 1.2694], [3.7221, -2.1489, 7.6678], [7.448, -4.3022, 5.1115], [7.4421, -4.3075, 7.6638], [3.7221, -2.1489, 5.1113], [5.587, -6.4479, 8.9371], [4.6529, -4.8418, 6.3881], [0.9245, -1.6085, 6.3883], [2.7887, -4.8329, 8.9453], [6.5132, -14.5088, 8.9454], [9.2973, -6.4433, 6.3786], [3.7221, -2.1489, 12.7798], [7.4442, -4.3044, 10.2234], [7.4463, -4.3076, 12.783], [3.7221, -2.1489, 10.2241], [5.5911, -6.4435, 14.0683], [4.6499, -4.839, 11.5005], [0.9285, -1.6074, 11.5006], [2.7931, -4.8383, 14.0582], [6.5157, -14.5026, 14.0584], [9.3013, -6.448, 11.5096], [0.0001, -8.5958, 2.5569], [3.728, -10.7458, 0.0002], [3.7283, -10.7411, 2.5559], [0.0001, -8.5957, 0.0005], [1.8549, -12.8982, 3.8354], [0.9235, -11.2849, 1.2764], [8.3757, -14.4977, 1.2763], [10.227, -17.7318, 3.8323], [2.7987, -8.0643, 3.8322], [5.5815, -12.8846, 1.2795], [0.0001, -8.5957, 7.6671], [3.7241, -10.739, 5.1114], [3.7314, -10.7416, 7.6638], [0.0, -8.5957, 5.1123], [1.8644, -12.8921, 8.9454], [0.9291, -11.285, 6.3886], [8.3726, -14.5024, 6.3885], [10.2384, -17.7325, 8.9463], [2.7936, -8.0541, 8.9461], [5.5887, -12.8898, 6.3883], [0.0001, -8.5957, 12.779], [3.7279, -10.7413, 10.2234], [3.7294, -10.7381, 12.783], [0.0, -8.5957, 10.2227], [1.8577, -12.8933, 14.0583], [0.9334, -11.2798, 11.5015], [8.3751, -14.5089, 11.5014], [10.2354, -17.7355, 14.0587], [2.7977, -8.0554, 14.0585], [5.5879, -12.894, 11.5006]]}}, {"defect": "Ti vacancy", "stoichiometric": {"effective formation energy, eV": {"r²SCAN": 3.48, "PBEsol": 3.6, "RPBE": 3.24}, "log10 of its share of the sites at 400 °C": {"r²SCAN": -25.1, "PBEsol": -25.9, "RPBE": -23.3}}, "0.2 at.% more Si": {"effective formation energy, eV": {"r²SCAN": 2.51, "PBEsol": 2.73, "RPBE": 2.36}, "log10 of its share of the sites at 400 °C": {"r²SCAN": -19.5, "PBEsol": -21.1, "RPBE": -18.4}}, "0.2 at.% more Ti": {"effective formation energy, eV": {"r²SCAN": 4.08, "PBEsol": 4.14, "RPBE": 3.79}, "log10 of its share of the sites at 400 °C": {"r²SCAN": -28.5, "PBEsol": -29.0, "RPBE": -26.3}}, "r²SCAN relaxation volume": -0.5, "in r²SCAN": {"parts": [{"part": "Ti vacancy", "site's multiplicity and symmetry": "6, m2m", "neighbours": {"Si": "2 at 2.47, 1 at 2.74, 2 at 2.87", "Ti": "4 at 3.08, 4 at 3.18, 2 at 3.23"}, "neighbours in the perfect cell": {"Si": "2 at 2.56, 1 at 2.66, 2 at 2.76", "Ti": "4 at 3.11, 4 at 3.16, 2 at 3.23"}}]}}, {"defect": "Si on Ti's site", "stoichiometric": {"effective formation energy, eV": {"r²SCAN": 3.57, "PBEsol": 3.34, "RPBE": 3.27}, "log10 of its share of the sites at 400 °C": {"r²SCAN": -25.0, "PBEsol": -23.3, "RPBE": -22.7}}, "0.2 at.% more Si": {"effective formation energy, eV": {"r²SCAN": 1.0, "PBEsol": 1.03, "RPBE": 0.93}, "log10 of its share of the sites at 400 °C": {"r²SCAN": -10.2, "PBEsol": -10.5, "RPBE": -9.7}}, "0.2 at.% more Ti": {"effective formation energy, eV": {"r²SCAN": 5.17, "PBEsol": 4.79, "RPBE": 4.74}, "log10 of its share of the sites at 400 °C": {"r²SCAN": -34.2, "PBEsol": -31.3, "RPBE": -30.9}}, "r²SCAN relaxation volume": -4.1, "in r²SCAN": {"parts": [{"part": "Si on Ti's site", "site's multiplicity and symmetry": "4, 3.2", "neighbours": {"Ti": "2 at 2.47, 6 at 3.12", "Si": "6 at 2.66"}}]}, "structure": {"elements, in order": "Si55Ti89", "positions": [[0.8023, -6.4443, 3.8237], [9.7304, -8.9846, 1.261], [5.9646, -10.3815, 1.2614], [5.1581, -8.9843, 3.8501], [8.9235, -10.3816, 3.8506], [10.3627, -12.8923, 1.2859], [0.8017, -6.4444, 8.9446], [9.6968, -8.9747, 6.3735], [5.9896, -10.3573, 6.3734], [5.1858, -8.9697, 8.936], [8.8971, -10.3647, 8.9363], [10.3589, -12.8956, 6.3923], [0.8068, -6.4495, 14.0513], [9.7025, -8.9697, 11.5105], [5.9913, -10.3647, 11.5107], [5.1914, -8.9748, 14.0732], [8.8987, -10.3574, 14.0733], [10.3591, -12.8933, 11.5], [8.2506, -6.4213, 3.8506], [5.9864, -15.4235, 1.2881], [2.2599, -3.9196, 1.2879], [1.4578, -2.5282, 3.8261], [5.1825, -3.9198, 3.826], [6.6377, -6.4217, 1.2613], [8.2496, -6.453, 8.9362], [5.9841, -15.4171, 6.3955], [2.2666, -3.9206, 6.3955], [1.4572, -2.5246, 8.9469], [5.1799, -3.9226, 8.9468], [6.6459, -6.4552, 6.3735], [8.2424, -6.4554, 14.0734], [5.986, -15.4241, 11.5022], [2.2598, -3.9188, 11.5021], [1.4591, -2.5233, 14.0546], [5.1777, -3.9217, 14.0545], [6.6388, -6.453, 11.5105], [4.5253, -12.8923, 3.826], [2.264, -8.9751, 1.2857], [9.7056, -16.8136, 1.2857], [8.9017, -15.4235, 3.8237], [1.4621, -10.3663, 3.8237], [2.9195, -12.8911, 1.288], [4.5294, -12.8932, 8.9469], [2.2631, -8.97, 6.392], [9.7106, -16.8152, 6.3923], [8.9024, -15.4241, 8.9447], [1.4625, -10.3656, 8.9447], [2.9154, -12.8962, 6.3953], [4.5294, -12.8957, 14.0546], [2.2651, -8.9714, 11.4999], [9.7085, -16.8163, 11.4999], [8.9041, -15.4172, 14.0515], [1.4555, -10.3675, 14.0514], [2.9206, -12.8912, 11.5021], [7.4448, -8.595, 2.5558], [0.0105, -4.3076, -0.0053], [-0.0275, -4.2822, 2.5559], [7.4442, -8.5959, 0.0872], [9.2963, -12.8962, 3.8287], [8.3809, -11.2846, 1.2809], [4.6474, -8.0628, 1.2808], [6.5071, -11.2848, 3.8309], [10.2402, -8.063, 3.8307], [1.8642, -6.4488, 1.2687], [7.4442, -8.5957, 7.647], [0.0134, -4.3023, 5.1171], [-0.0047, -4.2935, 7.6666], [7.444, -8.5958, 5.0244], [9.2997, -12.8943, 8.9445], [8.3744, -11.2774, 6.3689], [4.6569, -8.0606, 6.3683], [6.5136, -11.2779, 8.9411], [10.2324, -8.0607, 8.941], [1.8606, -6.4454, 6.3872], [7.4442, -8.5957, 12.7998], [-0.0069, -4.2939, 10.2234], [-0.006, -4.2961, 12.7802], [7.4441, -8.5958, 10.2234], [9.3012, -12.8882, 14.0615], [8.3749, -11.278, 11.5058], [4.6561, -8.0606, 11.5056], [6.5139, -11.2773, 14.0783], [10.2315, -8.0608, 14.078], [1.8588, -6.4453, 11.5006], [3.7218, -2.149, 2.5566], [7.447, -4.284, -0.0053], [7.444, -4.3293, 2.5559], [3.722, -2.149, 0.0026], [5.5839, -6.44, 3.8307], [4.6459, -4.8416, 1.283], [0.9281, -1.6028, 1.2832], [2.7947, -4.8367, 3.843], [6.5134, -14.5014, 3.843], [9.3041, -6.4405, 1.2811], [3.7221, -2.1489, 7.6702], [7.4411, -4.2839, 5.1171], [7.4427, -4.3041, 7.6666], [3.7219, -2.149, 5.1121], [5.5867, -6.4487, 8.941], [4.6553, -4.8414, 6.3853], [0.9235, -1.6108, 6.3854], [2.7891, -4.8337, 8.9461], [6.5138, -14.5082, 8.9462], [9.3013, -6.4494, 6.3689], [3.7221, -2.149, 12.7815], [7.4442, -4.306, 10.2234], [7.4457, -4.3041, 12.7802], [3.7222, -2.149, 10.2249], [5.5871, -6.4494, 14.078], [4.6493, -4.8396, 11.5024], [0.9284, -1.6066, 11.5024], [2.7902, -4.8353, 14.0595], [6.5146, -14.5063, 14.0596], [9.3018, -6.4487, 11.5058], [0.0, -8.5958, 2.5552], [3.7086, -10.7491, -0.0053], [3.7494, -10.7289, 2.5558], [0.0, -8.5957, -0.0004], [1.8575, -12.8956, 3.843], [0.9272, -11.2835, 1.2688], [8.3747, -14.5014, 1.2689], [10.2422, -17.7351, 3.8287], [2.7938, -8.0495, 3.8284], [5.5917, -12.8962, 1.2832], [0.0002, -8.5958, 7.6653], [3.7117, -10.7541, 5.1168], [3.7282, -10.7429, 7.6665], [0.0, -8.5957, 5.1091], [1.8635, -12.8921, 8.9461], [0.932, -11.2821, 6.3873], [8.3737, -14.5064, 6.3873], [10.2391, -17.7333, 8.9444], [2.7939, -8.0534, 8.9442], [5.5871, -12.8881, 6.3853], [0.0001, -8.5958, 12.7766], [3.7293, -10.7406, 10.2234], [3.7268, -10.7404, 12.7802], [0.0001, -8.5958, 10.2219], [1.8615, -12.8923, 14.0596], [0.9332, -11.2806, 11.5007], [8.3747, -14.5083, 11.5008], [10.233, -17.7351, 14.0613], [2.7985, -8.0577, 14.0613], [5.5887, -12.8943, 11.5025]]}}, {"defect": "Si on Ti's site", "stoichiometric": {"effective formation energy, eV": {"r²SCAN": 4.34, "PBEsol": 4.06, "RPBE": 4.04}, "log10 of its share of the sites at 400 °C": {"r²SCAN": -29.1, "PBEsol": -27.0, "RPBE": -26.8}}, "0.2 at.% more Si": {"effective formation energy, eV": {"r²SCAN": 1.78, "PBEsol": 1.74, "RPBE": 1.69}, "log10 of its share of the sites at 400 °C": {"r²SCAN": -14.4, "PBEsol": -14.2, "RPBE": -13.8}}, "0.2 at.% more Ti": {"effective formation energy, eV": {"r²SCAN": 5.95, "PBEsol": 5.51, "RPBE": 5.5}, "log10 of its share of the sites at 400 °C": {"r²SCAN": -38.3, "PBEsol": -35.0, "RPBE": -35.0}}, "r²SCAN relaxation volume": -3.4, "in r²SCAN": {"parts": [{"part": "Si on Ti's site", "site's multiplicity and symmetry": "6, m2m", "neighbours": {"Si": "2 at 2.56, 1 at 2.81, 1 at 2.93, 1 at 2.98", "Ti": "2 at 3.09, 2 at 3.10, 4 at 3.13, 2 at 3.14"}}]}}, {"defect": "Ti on Si's site", "stoichiometric": {"effective formation energy, eV": {"r²SCAN": 1.61, "PBEsol": 1.45, "RPBE": 1.46}, "log10 of its share of the sites at 400 °C": {"r²SCAN": -11.9, "PBEsol": -10.7, "RPBE": -10.8}}, "0.2 at.% more Si": {"effective formation energy, eV": {"r²SCAN": 4.17, "PBEsol": 3.76, "RPBE": 3.81}, "log10 of its share of the sites at 400 °C": {"r²SCAN": -26.6, "PBEsol": -23.6, "RPBE": -23.9}}, "0.2 at.% more Ti": {"effective formation energy, eV": {"r²SCAN": 0.0, "PBEsol": 0.0, "RPBE": 0.0}, "log10 of its share of the sites at 400 °C": {"r²SCAN": -2.7, "PBEsol": -2.7, "RPBE": -2.7}}, "r²SCAN relaxation volume": 5.8, "in r²SCAN": {"parts": [{"part": "Ti on Si's site", "neighbours": {"Ti": "6 at 2.64, 1 at 2.74, 2 at 2.87", "Si": "2 at 2.83"}}]}, "structure": {"elements, in order": "Si53Ti91", "positions": [[9.7022, -8.9649, 1.2652], [5.9837, -10.3639, 1.2732], [5.177, -8.9674, 3.8337], [8.889, -10.3433, 3.8338], [10.3817, -12.8936, 1.411], [0.816, -6.4468, 8.9652], [9.7022, -8.9649, 6.4023], [5.9837, -10.3639, 6.3942], [5.1824, -8.9768, 8.9501], [8.9022, -10.37, 8.9477], [10.3818, -12.8937, 6.2566], [0.816, -6.4468, 14.0372], [9.709, -8.9739, 11.5013], [5.9866, -10.3702, 11.5013], [5.1824, -8.9768, 14.0524], [8.9022, -10.37, 14.0547], [10.3661, -12.8936, 11.5013], [8.2609, -6.4468, 3.8338], [5.9837, -15.4233, 1.2734], [2.2716, -3.9153, 1.2625], [1.4682, -2.5206, 3.8338], [5.1771, -3.9264, 3.8337], [6.6382, -6.4468, 1.2669], [8.2472, -6.4468, 8.9522], [5.9837, -15.4233, 6.3943], [2.2716, -3.9153, 6.4049], [1.4596, -2.5272, 8.9377], [5.1824, -3.9168, 8.95], [6.6381, -6.4468, 6.4005], [8.2472, -6.4468, 14.0505], [5.9866, -15.4171, 11.5013], [2.2651, -3.92, 11.5012], [1.4596, -2.5271, 14.065], [5.1824, -3.9169, 14.0523], [6.6413, -6.4468, 11.5012], [4.5235, -12.8936, 3.8337], [2.2716, -8.9784, 1.2624], [9.7022, -16.8222, 1.2651], [8.889, -15.444, 3.8338], [1.4681, -10.3731, 3.8337], [2.9207, -12.8936, 1.2779], [4.5277, -12.8936, 8.9471], [2.2715, -8.9784, 6.4049], [9.7022, -16.8222, 6.4022], [8.9022, -15.4172, 8.9478], [1.4596, -10.3665, 8.9376], [2.9208, -12.8936, 6.3896], [4.5277, -12.8936, 14.0554], [2.2652, -8.9736, 11.5012], [9.709, -16.8133, 11.5012], [8.9022, -15.4172, 14.0549], [1.4596, -10.3665, 14.0649], [2.9149, -12.8936, 11.5013], [7.4373, -8.5848, 2.5513], [-0.0071, -4.312, -0.0052], [-0.007, -4.2499, 2.5454], [7.442, -8.5949, -0.007], [9.0955, -12.8937, 3.8336], [8.3651, -11.274, 1.2659], [4.6591, -8.0596, 1.2669], [6.4996, -11.2682, 3.8336], [10.243, -8.0531, 3.8338], [1.9, -6.4469, 1.2362], [7.4419, -8.5948, 7.6745], [-0.007, -4.2501, 5.1222], [-0.007, -4.3119, 7.6725], [7.4374, -8.5849, 5.1161], [9.3264, -12.8936, 8.9123], [8.3651, -11.2741, 6.4017], [4.6591, -8.0596, 6.4006], [6.5162, -11.2872, 8.9472], [10.2364, -8.0582, 8.9484], [1.8997, -6.4468, 6.431], [7.445, -8.5988, 12.7759], [0.002, -4.2948, 10.2222], [0.002, -4.2947, 12.7804], [7.445, -8.5989, 10.2266], [9.3265, -12.8936, 14.0904], [8.3763, -11.2855, 11.5013], [4.6548, -8.0603, 11.5012], [6.5162, -11.2873, 14.0552], [10.2365, -8.0582, 14.0543], [1.8686, -6.4468, 11.5011], [3.7218, -2.1516, 2.5527], [7.4419, -4.2987, -0.007], [7.4375, -4.3088, 2.5513], [3.7261, -2.1438, -0.0045], [5.6072, -6.4468, 3.8337], [4.6591, -4.834, 1.2668], [0.9308, -1.6071, 1.2762], [2.8023, -4.8873, 3.8337], [6.4995, -14.5191, 3.8337], [9.3047, -6.4468, 1.2694], [3.726, -2.1438, 7.672], [7.4374, -4.3087, 5.1162], [7.442, -4.2988, 7.6745], [3.722, -2.1515, 5.1147], [5.5776, -6.4468, 8.9481], [4.6591, -4.8339, 6.4005], [0.9308, -1.607, 6.3914], [2.7969, -4.8307, 8.9561], [6.5162, -14.5, 8.9473], [9.3047, -6.4468, 6.3981], [3.7212, -2.1475, 12.777], [7.4449, -4.2947, 10.2266], [7.445, -4.2948, 12.7759], [3.7213, -2.1475, 10.2255], [5.5777, -6.4469, 14.0544], [4.6548, -4.8334, 11.5012], [0.9303, -1.6108, 11.5013], [2.7969, -4.8307, 14.0463], [6.5161, -14.5001, 14.0553], [9.3073, -6.4468, 11.5012], [-0.0071, -8.6435, 2.5454], [3.7261, -10.7499, -0.0045], [3.722, -10.7421, 2.5527], [-0.007, -8.5816, -0.0051], [1.863, -12.8936, 3.8338], [0.9308, -11.2867, 1.276], [8.365, -14.5131, 1.266], [10.243, -17.7342, 3.8338], [2.8021, -8.0066, 3.8335], [5.5965, -12.8937, 1.2839], [-0.007, -8.5817, 7.6726], [3.722, -10.7421, 5.1147], [3.7261, -10.7499, 7.672], [-0.0071, -8.6436, 5.1221], [1.8611, -12.8936, 8.9481], [0.9308, -11.2866, 6.3914], [8.365, -14.513, 6.4017], [10.2364, -17.7289, 8.9483], [2.7969, -8.0629, 8.9561], [5.5966, -12.8936, 6.3836], [0.002, -8.5989, 12.7804], [3.7213, -10.7461, 10.2255], [3.7212, -10.7461, 12.777], [0.002, -8.5988, 10.2222], [1.861, -12.8936, 14.0545], [0.9303, -11.2828, 11.5013], [8.3763, -14.5017, 11.5014], [10.2365, -17.729, 14.0542], [2.7969, -8.0629, 14.0463], [5.5796, -12.8936, 11.5013], [0.6703, -6.4467, 3.8333]]}}, {"defect": "Si interstitial", "stoichiometric": {"effective formation energy, eV": {"r²SCAN": 1.61, "PBEsol": 1.45, "RPBE": 1.46}, "log10 of its share of the sites at 400 °C": {"r²SCAN": -11.7, "PBEsol": -10.5, "RPBE": -10.6}}, "0.2 at.% more Si": {"effective formation energy, eV": {"r²SCAN": 0.0, "PBEsol": 0.0, "RPBE": 0.0}, "log10 of its share of the sites at 400 °C": {"r²SCAN": -2.5, "PBEsol": -2.5, "RPBE": -2.5}}, "0.2 at.% more Ti": {"effective formation energy, eV": {"r²SCAN": 2.61, "PBEsol": 2.35, "RPBE": 2.38}, "log10 of its share of the sites at 400 °C": {"r²SCAN": -17.5, "PBEsol": -15.5, "RPBE": -15.7}}, "r²SCAN relaxation volume": 12.3, "in r²SCAN": {"parts": [{"part": "Si interstitial", "neighbours": {"Ti": "6 at 2.41"}}]}, "structure": {"elements, in order": "Si55Ti90", "positions": [[0.8049, -6.4468, 3.8267], [9.7229, -8.9466, 1.2638], [5.9744, -10.3482, 1.2778], [5.1806, -8.9732, 3.8267], [8.9064, -10.361, 3.8813], [10.3832, -12.8936, 1.2777], [0.8033, -6.4468, 8.9461], [9.7068, -8.9745, 6.389], [5.9839, -10.3644, 6.3991], [5.1814, -8.9744, 8.9462], [8.9044, -10.3643, 8.9361], [10.3647, -12.8936, 6.3992], [0.8356, -6.4467, 14.0712], [9.7076, -8.9731, 11.5082], [5.9817, -10.3608, 11.4538], [5.1651, -8.9464, 14.0712], [8.9136, -10.3482, 14.0577], [10.3685, -12.8935, 11.4538], [8.2523, -6.4468, 3.8393], [5.9745, -15.4389, 1.2775], [2.2637, -3.9208, 1.2831], [1.4569, -2.5235, 3.8394], [5.1806, -3.9205, 3.8268], [6.6387, -6.4468, 1.2832], [8.2513, -6.4468, 8.9394], [5.9838, -15.4229, 6.3991], [2.2646, -3.9225, 6.3957], [1.4575, -2.5244, 8.9394], [5.1814, -3.9191, 8.9461], [6.637, -6.4469, 6.3956], [8.2494, -6.4468, 14.0519], [5.9819, -15.4262, 11.4538], [2.2651, -3.9233, 11.4958], [1.4583, -2.5259, 14.0519], [5.1652, -3.947, 14.0712], [6.6358, -6.4468, 11.4958], [4.5195, -12.8936, 3.8813], [2.2636, -8.9727, 1.2831], [9.7229, -16.8407, 1.2637], [8.9063, -15.4263, 3.8813], [1.4568, -10.3701, 3.8394], [2.8863, -12.8936, 1.2639], [4.5236, -12.8936, 8.9361], [2.2646, -8.9712, 6.3956], [9.7068, -16.8127, 6.3889], [8.9044, -15.4229, 8.9359], [1.4574, -10.3692, 8.9393], [2.9186, -12.8936, 6.3889], [4.5048, -12.8935, 14.0574], [2.265, -8.9701, 11.4957], [9.7076, -16.8141, 11.5082], [8.9136, -15.439, 14.0574], [1.4582, -10.3676, 14.0519], [2.9171, -12.8935, 11.5083], [-3.7222, 6.4468, 0.0], [7.4512, -8.5933, 2.5639], [0.0036, -4.2957, 0.0], [-0.0014, -4.2905, 2.5639], [7.4439, -8.5915, 0.0001], [9.3071, -12.8937, 3.8592], [8.429, -11.1877, 1.3845], [4.6432, -8.0424, 1.2925], [6.5126, -11.2803, 3.8593], [10.2416, -8.0483, 3.8403], [1.8795, -6.4468, 1.2925], [7.4441, -8.5937, 7.6675], [0.0085, -4.3001, 5.1197], [0.0018, -4.2968, 7.6676], [7.4379, -8.5896, 5.1197], [9.303, -12.8936, 8.94], [8.3736, -11.2838, 6.3952], [4.6504, -8.0548, 6.3886], [6.5146, -11.2836, 8.94], [10.2378, -8.0548, 8.9464], [1.8654, -6.4468, 6.3886], [7.4371, -8.5933, 12.7712], [0.0023, -4.2894, 10.2154], [0.0055, -4.3027, 12.7713], [7.4502, -8.5894, 10.2153], [9.4139, -12.8935, 13.9507], [8.3754, -11.2802, 11.4761], [4.6465, -8.0481, 11.4947], [6.459, -11.1875, 13.9506], [10.2449, -8.0424, 14.0425], [1.8728, -6.4467, 11.4947], [3.7164, -2.1441, 2.5639], [7.444, -4.3022, -0.0001], [7.4511, -4.3003, 2.5638], [3.7183, -2.151, 0.0], [5.5856, -6.4469, 3.8382], [4.6432, -4.8512, 1.2925], [0.9302, -1.6113, 1.2818], [2.7902, -4.8328, 3.8381], [6.5126, -14.5069, 3.859], [9.3056, -6.4468, 1.2818], [3.7203, -2.1499, 7.6676], [7.4379, -4.3042, 5.1197], [7.4441, -4.3, 7.6675], [3.7197, -2.1574, 5.1198], [5.5828, -6.4468, 8.9458], [4.6504, -4.8389, 6.3887], [0.9304, -1.6115, 6.3892], [2.7917, -4.8354, 8.9459], [6.5147, -14.5035, 8.94], [9.3055, -6.4468, 6.3892], [3.7234, -2.1562, 12.7712], [7.4502, -4.3041, 10.2153], [7.4371, -4.3003, 12.7711], [3.7136, -2.1467, 10.2154], [5.5825, -6.4467, 14.0533], [4.6466, -4.8453, 11.4947], [0.9318, -1.6139, 11.4969], [2.7917, -4.8355, 14.0533], [6.459, -14.5996, 13.9506], [9.3025, -6.4468, 11.4969], [-0.0015, -8.6031, 2.5638], [3.7182, -10.7424, 0.0], [3.7162, -10.7495, 2.5639], [0.0036, -8.5978, -0.0001], [1.8491, -12.8936, 3.8403], [0.9302, -11.2823, 1.2818], [8.429, -14.5995, 1.3845], [10.2415, -17.739, 3.8402], [2.7902, -8.0608, 3.8381], [5.474, -12.8936, 1.3845], [0.0018, -8.5968, 7.6675], [3.7197, -10.7362, 5.1197], [3.7203, -10.7436, 7.6675], [0.0084, -8.5935, 5.1197], [1.8567, -12.8936, 8.9464], [0.9303, -11.2822, 6.3892], [8.3736, -14.5035, 6.3951], [10.2378, -17.7325, 8.9464], [2.7917, -8.0582, 8.9458], [5.5852, -12.8937, 6.3952], [0.0055, -8.5908, 12.7711], [3.7135, -10.7468, 10.2153], [3.7233, -10.7372, 12.7711], [0.0023, -8.6042, 10.2153], [1.8424, -12.8935, 14.0425], [0.9318, -11.2796, 11.4968], [8.3756, -14.507, 11.4758], [10.2448, -17.7448, 14.0425], [2.7917, -8.058, 14.0533], [5.5812, -12.8935, 11.476]]}}, {"defect": "Ti on Si's site and Si interstitial, which the Ti interstitial can turn into", "stoichiometric": {"effective formation energy, eV": {"r²SCAN": 2.74, "PBEsol": 2.45, "RPBE": 2.5}, "log10 of its share of the sites at 400 °C": {"r²SCAN": -19.1, "PBEsol": -16.9, "RPBE": -17.3}}, "0.2 at.% more Si": {"effective formation energy, eV": {"r²SCAN": 3.71, "PBEsol": 3.32, "RPBE": 3.37}, "log10 of its share of the sites at 400 °C": {"r²SCAN": -24.6, "PBEsol": -21.7, "RPBE": -22.1}}, "0.2 at.% more Ti": {"effective formation energy, eV": {"r²SCAN": 2.14, "PBEsol": 1.91, "RPBE": 1.95}, "log10 of its share of the sites at 400 °C": {"r²SCAN": -15.7, "PBEsol": -13.9, "RPBE": -14.2}}, "r²SCAN relaxation volume": 17.6, "in r²SCAN": {"parts": [{"part": "Ti on Si's site", "neighbours": {"Ti": "4 at 2.65, 2 at 2.69, 1 at 2.80, 2 at 2.91", "Si": "1 at 2.85, 1 at 2.93, 1 at 3.02"}}, {"part": "Si interstitial", "neighbours": {"Ti": "3 at 2.40, 3 at 2.45"}}], "the parts' distances from each other, from an antisite's lattice site": [3.06]}, "structure": {"elements, in order": "Si54Ti91", "positions": [[9.7065, -8.9695, 1.2691], [5.991, -10.3721, 1.284], [5.2068, -9.0066, 3.8249], [8.895, -10.3514, 3.8211], [10.4101, -12.8936, 1.4252], [0.7971, -6.4468, 9.0684], [9.6961, -8.9643, 6.4206], [5.9921, -10.3871, 6.3741], [5.1785, -8.9809, 8.9832], [8.8962, -10.3704, 8.9466], [10.3584, -12.8935, 6.2424], [0.8159, -6.4467, 14.036], [9.7056, -8.9696, 11.5135], [5.9857, -10.3685, 11.5016], [5.187, -8.9814, 14.0379], [8.9032, -10.3713, 14.0513], [10.3701, -12.8936, 11.4911], [8.2596, -6.4468, 3.8489], [5.9911, -15.4149, 1.284], [2.2741, -3.8999, 1.1869], [1.4368, -2.4719, 3.8529], [5.207, -3.8871, 3.8247], [6.6447, -6.4467, 1.2355], [8.2412, -6.4468, 8.9492], [5.9922, -15.4, 6.3741], [2.2528, -3.8946, 6.4097], [1.4577, -2.5251, 8.9282], [5.1785, -3.9127, 8.9833], [6.6372, -6.4468, 6.3832], [8.2469, -6.4468, 14.0566], [5.9857, -15.4187, 11.5015], [2.2608, -3.9149, 11.5123], [1.4621, -2.5302, 14.0679], [5.187, -3.9122, 14.0378], [6.6401, -6.4468, 11.5059], [4.5239, -12.8936, 3.831], [2.2741, -8.9937, 1.1869], [9.7066, -16.8177, 1.269], [8.8951, -15.4356, 3.8214], [1.4367, -10.422, 3.8529], [2.9124, -12.8936, 1.2628], [4.5291, -12.8936, 8.9536], [2.2528, -8.9993, 6.4099], [9.6961, -16.8227, 6.4205], [8.8962, -15.4167, 8.9465], [1.4577, -10.3685, 8.9283], [2.9175, -12.8936, 6.3908], [4.5324, -12.8936, 14.04], [2.2609, -8.9787, 11.5123], [9.7057, -16.8175, 11.5135], [8.9032, -15.4159, 14.0512], [1.462, -10.3634, 14.0678], [2.9118, -12.8936, 11.5032], [3.5936, -6.4469, 5.0832], [7.4463, -8.5864, 2.5428], [-0.0152, -4.319, -0.0077], [0.0168, -4.2582, 2.5499], [7.4457, -8.6038, -0.0112], [9.1738, -12.8935, 3.8312], [8.377, -11.2855, 1.2636], [4.6674, -8.0738, 1.2362], [6.5187, -11.2993, 3.8184], [10.2284, -8.047, 3.8379], [1.9261, -6.4468, 1.2164], [7.429, -8.5952, 7.6774], [-0.0234, -4.2413, 5.1267], [-0.013, -4.3199, 7.6882], [7.4423, -8.5955, 5.1149], [9.3171, -12.8935, 8.913], [8.3622, -11.2803, 6.4014], [4.6883, -8.1395, 6.4704], [6.5182, -11.295, 8.9516], [10.2317, -8.0575, 8.9578], [1.7791, -6.4469, 6.6513], [7.4464, -8.5972, 12.7769], [-0.0074, -4.2735, 10.2363], [-0.0003, -4.2961, 12.7835], [7.4478, -8.5981, 10.2313], [9.3223, -12.8936, 14.0857], [8.376, -11.286, 11.5014], [4.6512, -8.0598, 11.5033], [6.5217, -11.2922, 14.0548], [10.2376, -8.0584, 14.0586], [1.8739, -6.4468, 11.5236], [3.7134, -2.1389, 2.5387], [7.4457, -4.2897, -0.0112], [7.4466, -4.3071, 2.5428], [3.7406, -2.1319, -0.0193], [5.6543, -6.4467, 3.7414], [4.6675, -4.8195, 1.236], [0.9252, -1.5977, 1.2709], [2.7792, -4.6861, 3.6804], [6.5187, -14.4879, 3.8185], [9.3151, -6.4468, 1.2685], [3.7315, -2.1398, 7.6781], [7.4423, -4.298, 5.1149], [7.429, -4.2983, 7.6774], [3.7141, -2.1497, 5.1085], [5.5714, -6.4468, 8.9673], [4.6883, -4.7541, 6.4704], [0.9163, -1.5898, 6.408], [2.7866, -4.8308, 8.9857], [6.5182, -14.4922, 8.9516], [9.3016, -6.4467, 6.4097], [3.7203, -2.1446, 12.7735], [7.4479, -4.2955, 10.2313], [7.4464, -4.2964, 12.7769], [3.7146, -2.1429, 10.2318], [5.5757, -6.4468, 14.0517], [4.6511, -4.8338, 11.5033], [0.9254, -1.6054, 11.5002], [2.8017, -4.8325, 14.0349], [6.5218, -14.495, 14.0548], [9.3058, -6.4468, 11.5037], [0.0168, -8.6354, 2.5499], [3.7405, -10.7617, -0.0193], [3.7134, -10.7547, 2.5387], [-0.0151, -8.5746, -0.0078], [1.8639, -12.8937, 3.8233], [0.9253, -11.2959, 1.2708], [8.3771, -14.5016, 1.2636], [10.2282, -17.7402, 3.8377], [2.7788, -8.2077, 3.6809], [5.5861, -12.8936, 1.2741], [-0.013, -8.5736, 7.6882], [3.7141, -10.7439, 5.1085], [3.7314, -10.7539, 7.6781], [-0.0231, -8.652, 5.1267], [1.8628, -12.8936, 8.9531], [0.9162, -11.304, 6.4081], [8.3622, -14.5068, 6.4016], [10.2317, -17.7296, 8.9579], [2.7866, -8.0628, 8.9858], [5.5881, -12.8936, 6.3914], [-0.0002, -8.5974, 12.7835], [3.7146, -10.7506, 10.2318], [3.7203, -10.749, 12.7735], [-0.0074, -8.6201, 10.2363], [1.8602, -12.8936, 14.0507], [0.9254, -11.2883, 11.5002], [8.3761, -14.5012, 11.5013], [10.2377, -17.7288, 14.0586], [2.8016, -8.0611, 14.0349], [5.5803, -12.8936, 11.4963], [0.8108, -6.4467, 3.902]]}}, {"defect": "Ti interstitial", "stoichiometric": {"effective formation energy, eV": {"r²SCAN": 2.95, "PBEsol": 2.62, "RPBE": 2.81}, "log10 of its share of the sites at 400 °C": {"r²SCAN": -21.5, "PBEsol": -19.0, "RPBE": -20.4}}, "0.2 at.% more Si": {"effective formation energy, eV": {"r²SCAN": 3.91, "PBEsol": 3.49, "RPBE": 3.69}, "log10 of its share of the sites at 400 °C": {"r²SCAN": -27.0, "PBEsol": -23.8, "RPBE": -25.3}}, "0.2 at.% more Ti": {"effective formation energy, eV": {"r²SCAN": 2.35, "PBEsol": 2.08, "RPBE": 2.26}, "log10 of its share of the sites at 400 °C": {"r²SCAN": -18.0, "PBEsol": -16.0, "RPBE": -17.4}}, "r²SCAN relaxation volume": 15.7, "in r²SCAN": {"parts": [{"part": "Ti interstitial", "neighbours": {"Ti": "6 at 2.50"}, "moment": 0.95}]}}], "doubts": ["Some of these results are doubtful; see the notes after them."], "notes_on_the_results": {"doubts": ["The search found other magnetic states, lower by up to 0.07 eV in r²SCAN. Their energies are used, but their structures weren't relaxed again. r²SCAN tends to overstate metals' magnetism."]}, "run_times": ["r²SCAN relaxation of the crystal, and its stresses in each functional, in our DFT code (16 atoms): 143 s on 16 vCPUs (AMD EPYC).", "r²SCAN relaxation in our DFT code, 12 runs (143 to 145 atoms): 18 to 175 s each on 16 vCPUs (AMD EPYC).", "r²SCAN single point, with a search for lower electronic states, in our DFT code (144 atoms): 636 s on 16 vCPUs (AMD EPYC).", "PBEsol single point, with a search for lower electronic states, in our DFT code (144 atoms): 350 s on 16 vCPUs (AMD EPYC).", "RPBE single point, with a search for lower electronic states, in our DFT code (144 atoms): 393 s on 16 vCPUs (AMD EPYC).", "r²SCAN vibrations in our DFT code, 8 runs (143 to 145 atoms): 18 to 747 s each on one H200.", "search for forms on a learned potential, 6 runs (143 to 145 atoms): 46 to 401 s each on 16 vCPUs (AMD EPYC).", "r²SCAN single points on proposed structures in our DFT code, 6 runs (143 to 145 atoms): 82 to 379 s each on 16 vCPUs (AMD EPYC).", "r²SCAN single point, with a search for lower electronic states, in our DFT code, 9 runs (143 to 145 atoms): 24 to 61 s each on one H200.", "PBEsol single point, with a search for lower electronic states, in our DFT code, 9 runs (143 to 145 atoms): 15 to 31 s each on one H200.", "RPBE single point, with a search for lower electronic states, in our DFT code, 9 runs (143 to 145 atoms): 16 to 31 s each on one H200."]}